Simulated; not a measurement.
{"formula": "La2Ni3AgSi4", "space_group": "P-4m2", "property": "Bader charges", "method": {"name": "r²SCAN, with Bader's analysis of the density", "program": "our DFT code", "known_error": "In our tests on over 100 crystals, our DFT code's and VASP's mean charges of an element differed by 0.01 e in the median, and by about 0.3 e at most, in perchlorates, where our DFT code's match a calculation with all the electrons."}, "notes": ["Sites are numbered by element in the order of the structure's list, and are given only where an element's atoms differ by 0.05 e or more.", "A Bader charge is not an oxidation state: in a salt it's usually smaller, and in an alloy it also counts how the atoms share the space.", "Our own script averages the atoms' charges, and gives any maximum of the density on a bond between two like atoms of a non-metal or metalloid to those atoms.", "Electrons between the atoms, as in an electride, count as an atom's unless the density has a maximum there."], "structure": {"cell": {"a": 4.148, "c": 9.836}, "sites": [["La", "2g", 0, 0.5, 0.2586], ["Ni", "1a", 0, 0, 0], ["Ni", "2g", 0, 0.5, 0.6143], ["Ag", "1b", 0.5, 0.5, 0], ["Si", "1c", 0.5, 0.5, 0.5], ["Si", "1d", 0, 0, 0.5], ["Si", "2g", 0, 0.5, 0.8575]], "relaxed_in": "r²SCAN", "starting_structure": "a guess, made by putting other elements into a known structure and scaling its cell"}, "values": {"mean_charges_e": {"La": 1.52, "Ni": -0.61, "Ag": -0.53, "Si": -0.17}, "charges_of_unlike_sites_e": {"Ni1": -0.31, "Ni2": -0.75, "Si1": -0.03, "Si2": -0.03, "Si3": -0.32}, "mean_basin_volumes_Å3": {"La": 20.0, "Ni": 14.9, "Ag": 18.5, "Si": 16.5}}, "ground_state": {"method": "r²SCAN", "program": "our DFT code", "energy_above_hull_meV_per_atom": 49, "magnetic_order": "none"}, "run_times": {"this_property": ["Our DFT code, r²SCAN single point with Bader charges (10 atoms, 576 k-points): 44 s on 4 vCPUs (AMD EPYC)."]}}